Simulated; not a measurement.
{"material": "Cmcm CaAg(001) on I-42d CuInSe₂(110)", "family": "metals on semiconductors and insulators", "design": {"substrate": "CuInSe2", "film": "CaAg", "fit": 1}, "method": "One abrupt interface between two stoichiometric slabs in vacuum, at 0 K, with the film strained to the substrate. Indices are on the axes of each space group's standard setting. Each crystal was relaxed beforehand in r²SCAN+rVV10 in VASP. The learned potential PET-MAD ranked its faces and endings, and with D3 chose the arrangement, and but for magnetic metals and some other magnets set the film's thinning and inner displacements and each slab's far face, which DFT holds as they are. r²SCAN+rVV10 in our DFT code (PAW, 480 eV, dipole correction) relaxed up to 6 Å on each side of the interface, and the same atoms of each slab alone, for up to three pairs of endings. The values are those of the pair with the highest work of separation less the cost of its two cuts, which is the potential's less what the bare slabs gain in DFT. Band edges are those of the unstrained bulk crystals in HSE06, plus any spin–orbit shift from r²SCAN in VASP, lined up by the atoms' potentials in each slab's middle, and followed to the interface along any field there.", "check_against_measurements": {"summary": "The barriers were compared with published measurements on 249 pairs, whatever face was measured and with a pair's two barriers related by its measured gap, and were 0.45 eV off for electrons and 0.53 for holes (root mean square), with the largest misses on wide gaps. Their differences between two substrates under one metal beat predicting none, though for electrons only narrowly without the gaps of over 5 eV, but those between two metals on one substrate didn't: they were 0.44 eV off against 0.38, though 70% of those measured at 0.2 eV or more had the right sign. The works were compared with those of 62 pairs, mostly from liquid drops on ceramics or glass and then raised by 28% (the median by which the solid metals' calculated surface energies exceed their liquids' measured surface tensions), and were 0.76 J/m² too high on average, most of all on nitrides, SiC and diamond, and their differences were worse than predicting none (1.04 against 0.54 J/m²). The dipole is unchecked. Where two metals' barriers were calculated to differ by 0.65 eV or more, the measured difference was typically a third of that, so a ranking of metals is the calculation's, and may not hold in real contacts. The 25 electron barriers that were calculated at 0.6 eV or less, with 1.5 eV or more for holes, were 0.5 eV too low on average. About a fifth of the library was added after this comparison: most of its magnets, ordered alloys and semimetals, every crystal of over 24 atoms, and those with Pr, Nd or a noble gas. Eleven electron barriers with those metals, seven of them Cr's, were then 0.77 eV off, or 0.43 without Cr on BN, which was 2.2 eV too low. Three more were stopped unfinished.", "properties": {"electron barrier": {"bar": "missed, with an error in a change of substrate of 0.63 eV, against a bar of 0.40 and 1.31 for predicting no change", "least_change_taken_as_resolved": "0.65 eV"}, "hole barrier": {"bar": "missed, with an error in a change of substrate of 0.80 eV, against a bar of 0.40 and 1.71 for predicting no change", "least_change_taken_as_resolved": "0.8 eV"}}, "failed": {"a barrier's change between two metals on one substrate": "an error of 0.44 eV, against a bar of 0.40 and 0.38 for predicting no change", "work of separation": "an error in a change of 1.04 J/m², against a bar of 0.45 and 0.54 for predicting no change"}}, "known_limit": "Against measurements of liquid metals on crystals with a gap, this method's works of separation did worse than predicting no change. They are those of ideal, clean faces, and can be many times the measured ones, above all on diamond, SiC and nitrides. Our DFT code often warns that a k-mesh, which is shifted off Γ, lacks the crystal's symmetry. For 107 bulk crystals with that warning, the HSE06 gaps were within 0.1 eV of VASP's. Its effect on the slabs is untested.", "warnings": ["Nothing tests how far the two crystals would react in time, or whether this interface could be grown. Other faces, endings or oxygen contents can give very different values."], "caution": "Some of these results are doubtful; see the notes after them.", "substrate": {"formula": "CuInSe2", "space_group": "I-42d", "lattice_lengths_A": [5.786, 5.786, 11.613], "face": "(110)", "cells_in_the_ending": 1, "outer_planes_before_relaxing": "CuInSe₂, CuInSe₂ at 2.2 Å", "on_the_relaxed_bare_face": "each element's outermost atom lies at a depth of 0.0 Å for Se, 0.8 Å for In and 0.9 Å for Cu", "hse06_gap_eV": 0.74, "r2scan_rvv10_gap_without_spin_orbit_coupling_eV": 0.03, "spin_orbit_coupling_included": true, "bare_ionisation_energy_eV": 5.54, "bare_electron_affinity_eV": 4.8}, "film": {"formula": "CaAg", "space_group": "Cmcm", "lattice_lengths_A": [3.979, 11.276, 4.695], "face": "(001)", "cells_in_the_ending": 1, "outer_planes_before_relaxing": "CaAg, CaAg at 2.3 Å", "on_the_relaxed_bare_face": "each element's outermost atom lies at a depth of 0.0 Å for Ca and 0.0 Å for Ag", "note": "The lattice lengths are the unstrained crystal's, and the bare levels the strained film's.", "bare_work_function_eV": 3.1}, "fit": "4 cells of CaAg(001) on 2 of CuInSe₂(110), with [100] along [1-10], in 95.0 Å² and 128 atoms; the film is strained by +3.0% and +2.8% in the plane and −2.9% along its normal", "values": {"electron_barrier_eV": -0.17, "hole_barrier_eV": 0.92, "work_of_separation_J_per_m2": 1.58, "shortest_distance_across_A": 2.62, "interface_dipole_eV": -1.53}, "standard_errors": {"electron_barrier_eV": 0.2, "hole_barrier_eV": 0.2, "interface_dipole_eV": 0.2}, "definitions": {"electron_barrier_eV": "The substrate's conduction edge less the Fermi level.", "hole_barrier_eV": "The Fermi level less the substrate's valence edge.", "work_of_separation_J_per_m2": "The energy to part the interface into two relaxed slabs, with the film still strained.", "shortest_distance_across_A": "The shortest distance between an atom of the substrate and one of the film.", "interface_dipole_eV": "How far joining raises the film's levels against the substrate's, from where a common vacuum level puts them.", "standard_errors": "Rough allowances for tied endings, a field in a slab, charge in r²SCAN's bands or a semimetal's gap on the k-mesh. They aren't statistical, and leave out the method's own error."}, "search": ["the learned potential PET-MAD, with D3's dispersion, relaxed 32 placings, and has a work of separation of 1.60 J/m² for this one", "CuInSe₂ ends, before relaxing and in one cell of its face, in CuInSe₂, CuInSe₂ at 2.2 Å", "CaAg ends, before relaxing and in one cell of its face, in CaAg, CaAg at 2.3 Å"], "other_endings": [], "bonding": "shortest distance across 2.62 Å (Ag–Cu, the film's atom first); contacts within 1.17 times their covalent radii and 0.7 Å of both atoms' shortest: Ag–Cu 4.2 per nm² at 2.62–2.90 Å, Ag–Se 4.2 per nm² at 2.77–3.04 Å, Ca–Se 8.4 per nm² at 2.80–3.05 Å, Ag–In 4.2 per nm² at 2.86–2.96 Å, Ca–Cu 2.1 per nm² at 3.07–3.10 Å, Ca–In 4.2 per nm² at 3.26–3.46 Å", "structure": {"cell_A": [[4.713, 6.689, 0.0], [-9.493, 6.689, 0.0], [0.0, 0.0, 44.8]], "symbols": "Se Cu In Se Se Cu In Se Se Cu In Se Se Cu In Se Se Cu In Se Se Cu In Se Se Cu In Se Se Cu In Se Se Cu In Se Se Cu In Se Se Cu In Se Se Cu In Se Se Cu In Se Se Cu In Se Se Cu In Se Se Cu In Se Se Cu In Se Se Cu In Se Se Cu In Se Se Cu In Se Se Cu In Se Se Cu In Se Ca Ag Ca Ag Ca Ag Ca Ag Ca Ag Ca Ag Ca Ag Ca Ag Ca Ag Ca Ag Ca Ag Ca Ag Ca Ag Ca Ag Ca Ag Ca Ag Ca Ag Ca Ag Ca Ag Ca Ag", "substrate_atoms": 88, "positions_from_the_learned_potential_A": [[-4.78, 10.77, 6.81], [-6.83, 9.76, 7.53], [-1.91, 6.52, 7.52], [-6.94, 7.62, 6.64], [1.19, 4.34, 8.86], [-6.18, 6.82, 8.75], [-3.58, 9.95, 8.96], [-3.76, 7.38, 9.09], [-7.21, 7.45, 10.86], [4.7, 6.68, 10.96], [2.36, 3.38, 10.98], [-4.69, 10.96, 11.12], [-3.51, 7.63, 12.91], [-1.2, 3.34, 13.03], [-5.94, 6.69, 13.03], [1.1, 4.08, 13.15], [-4.84, 10.77, 14.95], [2.36, 3.34, 15.07], [0.0, 0.0, 15.07], [-7.06, 7.63, 15.2], [1.24, 4.28, 17.0], [-5.94, 6.69, 17.12], [-3.59, 10.03, 17.12], [-3.65, 7.42, 17.24], [-7.2, 7.42, 19.04], [0.0, 0.0, 19.17], [2.36, 3.34, 19.17], [-4.7, 10.97, 19.29], [-3.51, 7.63, 21.09], [-1.2, 3.34, 21.21], [-5.94, 6.69, 21.21], [1.1, 4.08, 21.34], [-4.87, 10.8, 23.08], [2.33, 3.38, 23.3], [-9.47, 6.71, 23.25], [-7.05, 7.66, 23.38], [1.27, 4.13, 25.33], [-5.94, 6.74, 25.31], [-3.4, 10.14, 25.12], [-3.64, 7.54, 25.4], [-7.35, 7.13, 27.26], [4.43, 6.36, 27.2], [1.24, 3.04, 27.88], [-4.98, 10.61, 27.12], [-2.39, 4.08, 6.81], [0.28, 9.76, 7.53], [-9.01, 6.52, 7.52], [0.16, 7.62, 6.64], [-5.91, 4.34, 8.86], [0.92, 6.82, 8.75], [-1.19, 3.27, 8.96], [3.34, 7.38, 9.09], [-0.11, 7.45, 10.86], [-2.4, 6.68, 10.96], [-4.74, 3.38, 10.98], [-2.3, 4.27, 11.12], [-1.12, 0.94, 12.91], [-3.59, 10.03, 13.03], [1.16, 6.69, 13.03], [-1.29, 10.77, 13.15], [-2.45, 4.08, 14.95], [-0.03, 10.03, 15.07], [-2.39, 6.69, 15.07], [0.05, 7.63, 15.2], [-5.86, 4.28, 17.0], [1.16, 6.69, 17.12], [-1.2, 3.34, 17.12], [3.46, 7.42, 17.24], [-0.1, 7.42, 19.04], [-2.39, 6.69, 19.17], [-0.03, 10.03, 19.17], [-2.31, 4.28, 19.29], [-1.12, 0.94, 21.09], [-3.59, 10.03, 21.21], [1.16, 6.69, 21.21], [-1.29, 10.77, 21.34], [-2.53, 4.07, 23.05], [-0.08, 9.95, 23.25], [-2.4, 6.67, 23.24], [0.03, 7.56, 23.4], [-5.71, 4.35, 25.18], [1.06, 6.5, 25.33], [-1.18, 3.34, 25.11], [3.34, 7.4, 25.37], [0.22, 7.92, 27.1], [-2.09, 7.22, 27.17], [-4.94, 4.54, 27.8], [-2.13, 4.55, 27.25], [-3.51, 11.28, 38.15], [-0.84, 9.39, 38.16], [-2.6, 8.13, 35.98], [-5.26, 10.02, 35.99], [-3.44, 11.25, 33.74], [-0.76, 9.32, 33.74], [-2.68, 8.15, 31.66], [-5.25, 10.12, 31.42], [-3.21, 11.5, 29.15], [-1.27, 8.91, 29.2], [0.06, 6.26, 38.15], [2.73, 4.37, 38.16], [0.97, 3.11, 35.98], [-1.69, 5.0, 35.99], [0.13, 6.23, 33.74], [2.8, 4.3, 33.74], [1.07, 3.16, 31.38], [-1.69, 4.95, 31.49], [-0.02, 5.85, 28.99], [3.02, 4.94, 29.23], [-5.87, 7.94, 38.15], [-3.19, 6.04, 38.16], [-4.96, 4.78, 35.98], [-7.62, 6.68, 35.99], [-5.8, 7.91, 33.74], [-3.12, 5.98, 33.74], [-4.93, 4.66, 31.38], [-7.53, 6.74, 31.52], [-5.22, 8.22, 28.77], [-3.09, 6.24, 29.43], [-2.3, 2.92, 38.15], [0.38, 1.03, 38.16], [3.33, 6.46, 35.98], [0.66, 8.35, 35.99], [-2.23, 2.89, 33.74], [0.45, 0.96, 33.74], [3.27, 6.51, 31.69], [0.54, 8.25, 31.42], [-2.41, 2.2, 28.85], [0.21, 0.88, 29.48]], "relaxed_positions_A": [[-4.78, 10.77, 6.81], [-6.83, 9.76, 7.53], [-1.91, 6.52, 7.52], [-6.94, 7.62, 6.64], [1.19, 4.34, 8.86], [-6.18, 6.82, 8.75], [-3.58, 9.95, 8.96], [-3.76, 7.38, 9.09], [-7.21, 7.45, 10.86], [4.7, 6.68, 10.96], [2.36, 3.38, 10.98], [-4.69, 10.96, 11.12], [-3.51, 7.63, 12.91], [-1.2, 3.34, 13.03], [-5.94, 6.69, 13.03], [1.1, 4.08, 13.15], [-4.84, 10.77, 14.95], [2.36, 3.34, 15.07], [0.0, 0.0, 15.07], [-7.06, 7.63, 15.2], [1.24, 4.28, 17.0], [-5.94, 6.69, 17.12], [-3.59, 10.03, 17.12], [-3.65, 7.42, 17.24], [-7.2, 7.42, 19.04], [0.0, 0.0, 19.17], [2.36, 3.34, 19.17], [-4.7, 10.97, 19.29], [-3.51, 7.63, 21.09], [-1.2, 3.34, 21.21], [-5.94, 6.69, 21.21], [1.1, 4.08, 21.34], [-4.85, 10.79, 23.09], [2.34, 3.39, 23.31], [-9.46, 6.7, 23.25], [-7.05, 7.67, 23.37], [1.28, 4.11, 25.35], [-5.96, 6.71, 25.28], [-3.37, 10.14, 25.14], [-3.65, 7.53, 25.39], [-7.31, 7.15, 27.27], [4.55, 6.4, 27.13], [1.23, 3.0, 27.96], [-4.97, 10.66, 27.12], [-2.39, 4.08, 6.81], [0.28, 9.76, 7.53], [-9.01, 6.52, 7.52], [0.16, 7.62, 6.64], [-5.91, 4.34, 8.86], [0.92, 6.82, 8.75], [-1.19, 3.27, 8.96], [3.34, 7.38, 9.09], [-0.11, 7.45, 10.86], [-2.4, 6.68, 10.96], [-4.74, 3.38, 10.98], [-2.3, 4.27, 11.12], [-1.12, 0.94, 12.91], [-3.59, 10.03, 13.03], [1.16, 6.69, 13.03], [-1.29, 10.77, 13.15], [-2.45, 4.08, 14.95], [-0.03, 10.03, 15.07], [-2.39, 6.69, 15.07], [0.05, 7.63, 15.2], [-5.86, 4.28, 17.0], [1.16, 6.69, 17.12], [-1.2, 3.34, 17.12], [3.46, 7.42, 17.24], [-0.1, 7.42, 19.04], [-2.39, 6.69, 19.17], [-0.03, 10.03, 19.17], [-2.31, 4.28, 19.29], [-1.12, 0.94, 21.09], [-3.59, 10.03, 21.21], [1.16, 6.69, 21.21], [-1.29, 10.77, 21.34], [-2.51, 4.06, 23.06], [-0.06, 9.97, 23.27], [-2.4, 6.66, 23.24], [0.04, 7.57, 23.4], [-5.68, 4.34, 25.24], [1.06, 6.47, 25.32], [-1.15, 3.33, 25.12], [3.33, 7.39, 25.35], [0.21, 7.86, 27.12], [-2.05, 7.12, 27.1], [-4.92, 4.58, 27.91], [-2.15, 4.54, 27.26], [-3.53, 11.28, 38.15], [-0.85, 9.38, 38.16], [-2.61, 8.12, 35.99], [-5.28, 10.02, 35.99], [-3.46, 11.25, 33.74], [-0.78, 9.31, 33.74], [-2.71, 8.17, 31.68], [-5.35, 10.13, 31.38], [-3.21, 11.53, 29.17], [-1.37, 8.9, 29.14], [0.04, 6.26, 38.15], [2.72, 4.37, 38.16], [0.95, 3.11, 35.99], [-1.71, 5.0, 35.99], [0.11, 6.23, 33.74], [2.79, 4.3, 33.74], [1.03, 3.15, 31.38], [-1.76, 4.97, 31.51], [-0.04, 5.82, 29.02], [3.0, 5.04, 29.18], [-5.88, 7.93, 38.15], [-3.21, 6.04, 38.16], [-4.97, 4.78, 35.99], [-7.63, 6.67, 35.99], [-5.81, 7.9, 33.74], [-3.14, 5.97, 33.74], [-4.94, 4.68, 31.36], [-7.59, 6.78, 31.53], [-5.12, 8.25, 28.66], [-3.07, 6.29, 29.42], [-2.31, 2.91, 38.15], [0.36, 1.02, 38.16], [3.31, 6.45, 35.99], [0.65, 8.34, 35.99], [-2.25, 2.88, 33.74], [0.43, 0.95, 33.74], [3.23, 6.5, 31.72], [0.46, 8.31, 31.4], [-2.44, 2.16, 28.82], [0.13, 0.84, 29.48]], "largest_force_eV_per_A": 0.019}, "notes_on_the_results": {"warnings": ["r²SCAN all but closes CuInSe₂'s gap, so its edges are less sure.", "The Fermi level has reached r²SCAN's own conduction band, whose carriers hold it back, so the barriers are less sure. The edges are read just behind the relaxed atoms.", "A negative barrier's size isn't reliable, since the edges were corrected after the charge had settled, and the k-mesh misses the band's extremum. It means that there is little or no barrier, and that the other is about the gap.", "The joined cell has rearranged, moving an atom of In in CuInSe₂ by 1.4 Å, and another search could end elsewhere."]}, "run_times": ["structure search with the learned potential PET-MAD and D3 (128 atoms): 300 s on 16 vCPUs (AMD EPYC).", "r²SCAN+rVV10 potentials and edges of a bulk crystal in our DFT code (8 atoms): 10 s on 16 vCPUs (AMD EPYC).", "HSE06 band edges of a bulk crystal in our DFT code (8 atoms): 13 s on 16 vCPUs (AMD EPYC).", "r²SCAN+rVV10 relaxation of a slab in our DFT code, 3 runs (40 to 128 atoms): 74 to 567 s each on 16 vCPUs (Intel Xeon).", "r²SCAN+rVV10 single point of a slab in our DFT code, 3 runs (40 to 128 atoms): 94 to 544 s each on 16 vCPUs (Intel Xeon)."]}